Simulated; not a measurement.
{"formula": "Sr3As2O", "space_group": "Pbam", "property": "orbital make-up of the electronic states", "method": {"name": "r²SCAN+rVV10, with Löwdin's projections of the states", "program": "our DFT code", "known_error": "In our tests on 61 crystals, our DFT code and VASP agreed within 0.05 eV on a centre and 1 point on a share nine times in ten, but another choice of orbitals often changes a share by 10 to 60% of itself, and typically moves a centre by 0.1 eV, or by 0.3 for an early metal's d and 0.7 for a metal's p."}, "notes": ["Our DFT code projects the states on free atoms' orbitals, made orthogonal by Löwdin's method, and our own script averages over energy, so counts and shares are approximate.", "A shell's centre is the mean energy of the middle 80% of its filled states, over all its element's atoms, and its marks are the means around their 10% and 90% points. Its count includes its share of the bonds, so a formally empty shell has one too.", "What a shell has below the lowest energy that is counted, as in the 2s bands of N, O and F, is left out, so its count can be short.", "Energies are from the valence-band top, and states are counted down to −12 eV, or −17 for As 4s. A shell may have gaps between its marks, so its centre is a mean and needn't be a level. Weight in a distant band can pull a mark far out, and the centre too.", "The shares of the highest filled and the lowest empty state are means over any states that are degenerate with them. Those within 0.3 eV can differ, since a flatter band nearby can outweigh that state.", "The rest of the states lies in shells that aren't named, such as most elements' outer s, or in no orbital, as between the atoms. Most metals' empty p shells aren't projected on, so their neighbours' counts and shares take in part of that weight.", "The empty d shell of Sr is projected on for the shares, and not for the counts.", "The d shell of Sr is wide enough to take in part of the neighbours' states, so its weight in the filled states can be too high."], "caution": "The crystal's structure or ground state is in some doubt; see the notes after the results.", "structure": {"cell": {"a": 11.026, "b": 11.139, "c": 4.761}, "sites": [["Sr", "4g", 0.0162, 0.1781, 0], ["Sr", "4g", 0.1812, 0.5078, 0], ["Sr", "4h", 0.2452, 0.7425, 0.5], ["As", "4h", 0.0095, 0.3889, 0.5], ["As", "4h", 0.1112, 0.984, 0.5], ["O", "4g", 0.2366, 0.2137, 0]], "relaxed_in": "r²SCAN+rVV10", "starting_structure": "a guess, made by putting other elements into a known structure and scaling its cell"}, "values": {"filled_shells": {"As 4s": {"electrons_per_atom": 1.7, "centre_eV": -10.16, "lower_mark_eV": -11.6, "upper_mark_eV": -8.2}, "As 4p": {"electrons_per_atom": 4.5, "centre_eV": -2.06, "lower_mark_eV": -3.9, "upper_mark_eV": -0.5}, "O 2p": {"electrons_per_atom": 5.4, "centre_eV": -2.6, "lower_mark_eV": -3.3, "upper_mark_eV": -1.9}}, "shares_within_0.3_eV_of_the_valence_band_top_percent": {"As 4p": 74, "Sr 4d": 16, "O 2p": 7, "the rest": 3}, "shares_within_0.3_eV_of_the_conduction_band_bottom_percent": {"Sr 4d": 52, "As 4p": 31, "As 4s": 8, "the rest": 9}, "shares_of_the_highest_filled_state_percent": {"As 4p": 84, "Sr 4d": 7, "O 2p": 6, "the rest": 4}, "shares_of_the_lowest_empty_state_percent": {"Sr 4d": 52, "As 4p": 29, "As 4s": 9, "the rest": 10}}, "ground_state": {"method": "r²SCAN+rVV10", "program": "our DFT code", "energy_above_hull_meV_per_atom": 31, "magnetic_order": "none"}, "notes_on_the_results": {"notes": ["The remaining notes are on the crystal's structure and ground state.", "At its size, the gap in r²SCAN+rVV10 is typically 20 to 40% too narrow, by our tests, and can be under half the real one."]}, "run_times": {"this_property": ["Our DFT code, r²SCAN+rVV10 single point with density of states, 2 runs (24 atoms, 54 k-points, 300-point k-mesh for the density of states): 66 to 73 s each on 16 vCPUs (AMD EPYC).", "Of these, the runs added for the analysis of the shells (methods run: r²SCAN+rVV10) used 19 vCPU-minutes.", "Of these, the runs added for the analysis of the band edges (methods run: r²SCAN+rVV10) used 18 vCPU-minutes.", "A calculation may also rest on runs that weren't added for it."]}}